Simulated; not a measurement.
{"reaction": "AlF3 + Si(CH3)3(N(CH3)2) → Al(N(CH3)2)F2 + SiF(CH3)3", "what": "Exchange of ligands in the gas: F on Al changes places with N(CH3)2 on the Si of Si(CH3)3(N(CH3)2).", "about": "One reaction of two uncharged molecules in the gas. The first is a precursor for atomic layer or chemical vapour deposition, a fragment of one or the product of its earlier exchanges, and the other a co-reactant, etchant, by-product or radical that it may meet. Such reactions run where doses overlap, and are only analogues of those on a surface. The reaction was listed by rule, so the same pair may react faster in another way, and its molecules may never have been made. Each is taken as a monomer, though some, such as BH3 and many of Al's, dimerise. Formulas show which atoms are joined, and no multiple bonds.", "method": {"program": "PySCF 2.15.1, in Gaussian basis sets with density fitting. Elements beyond Kr have scalar-relativistic core potentials, and lighter ones no relativity.", "search": "The learned potential OrbMol-v2 searched each molecule's shapes, conformers and spins. It sought the path from random guesses with the bonds half made, and by drawing the free molecules together, and followed each saddle down on both sides. Isomers of one complex are taken to interconvert freely.", "structures": "The lowest few forms of each molecule and the lowest path's saddles were relaxed in ωB97X-D3(BJ), in def2-TZVP with def2-SVP on C and H. So were that path's intermediates, and the reactants' complex and the deepest one where the potential binds them by over 34 kJ/mol, in one whole spin. That functional also gave the harmonic vibrations (by finite differences), the dipoles, the Mayer bond orders and the Hirshfeld charges, whose free atoms are spherical, spin-restricted Hartree–Fock ones.", "energies": "Single points on those structures in def2-TZVPD, with no counterpoise correction. ωB97M-V is the main method, and each molecule has the spin that is lowest in it. Open shells are unrestricted, and so is a singlet saddle, pair's complex or molecule with a partly filled d shell, where ωB97X-D3(BJ) finds that lower. Those states were tested for stability only in that functional, from which the others start. The d⁰ molecules of Cr, Ru and Os were tested too, unless a doubt says otherwise, but are taken as open shells only where all four functionals prefer that by 8 kJ/mol or more, since exact exchange favours it. Other singlet molecules are restricted and untested. r²SCAN has no exact exchange, and usually puts barriers too low. Spin–orbit coupling is left out, but for the levels of free O, OH and halogen atoms, which are from separate first-order PBE0 runs in our DFT code.", "CCSD(T)": "On restricted Hartree–Fock orbitals with a frozen core, in def2-TZVPP, plus MP2's change on going to def2-QZVPP. It isn't extrapolated to a complete basis. Transition metals' outer s and p shells, and the d shells of Ga to Br and In to I, are correlated in these valence bases with no counterpoise correction, which overbinds their saddles and complexes (by up to 26 kJ/mol, or 39%, in a few tests in MP2).", "thermal_terms": "Ideal gases at 1 bar, of rigid rotors with unscaled harmonic vibrations, each in one conformer. The entropy of modes under about 100 cm⁻¹ is damped by Grimme's formula. All the methods share these terms.", "rates": "Transition-state theory from the free reactants over each saddle, with Eckart's tunnelling. That is in series with their meeting, as hard spheres 5 Å across, and with the products' parting, by detailed balance with such a meeting (or for a single product, with its falling apart at kT/h). They're forward rates, in the limit of high pressure, with any complex in a steady state. An error of 10 kJ/mol changes one eightfold at 300 °C. The shared entropies' error can be tenfold too, and isn't in the spread."}, "known_errors": ["Against measurements on small molecules, ωB97M-V missed three of our five marks. Its reaction enthalpies are off by 7 kJ/mol on average (8%) in 27 cases with no transition metal, which passed, and by 20 (24%) in 14 with one, which missed. Its 16 rates of abstraction are off threefold on average, which passed. Its 12 other rates are off twentyfold, and their changes between like cases by 106%, which missed. The worst are its only two of transition metals: Ti(NMe2)4 with NH3 is ten million times too slow, for no known reason, and Fe(CO)4 with H2, which changes spin, 20,000 times too fast. Its 20 activation energies are off by 7 kJ/mol (42%), which missed. In that order CCSD(T), which lacks that Ti case, is off by 6%, 16%, elevenfold, eightfold and 21%. Four more cases have no calculated rate. Nearly all the rates are of silanes and germanes, and none is of Mo, W, Ru, Rh or Ir, nor of an exchange between centres, a silylation, an addition to an oxo or a transfer of O.", "In 47 random cases with a rate, most of them small, a separate search from other random starts gave one over ten times higher in 1 (2%), by 300,000 times, and over ten times lower in 2.", "DFT refines only the potential's lowest saddle for a stage, unless that fails. "], "molecules": {"AlF3": {"spin": "singlet", "reacting_bonds": ["Al–F 1.64 Å, order 1.15"], "charges_e": ["Al +0.86"], "dipole_D": 0.0, "symmetry_number": 6}, "Si(CH3)3(N(CH3)2)": {"spin": "singlet", "reacting_bonds": ["Si–N 1.74 Å, order 1.07"], "charges_e": ["Si +0.41"], "dipole_D": 0.31, "symmetry_number": 1}, "Al(N(CH3)2)F2": {"spin": "singlet", "reacting_bonds": ["Al–N 1.75 Å, order 1.23"], "charges_e": ["Al +0.73"], "dipole_D": 2.44, "symmetry_number": 2}, "SiF(CH3)3": {"spin": "singlet", "reacting_bonds": ["Si–F 1.62 Å, order 1.07"], "charges_e": ["Si +0.45"], "dipole_D": 1.9, "symmetry_number": 3}}, "reaction_enthalpy_at_298_K_kJ_mol": {"ωB97M-V": -18.7, "PW6B95-D3(BJ)": -21.4, "PBE0-D3(BJ)": -18.4, "r²SCAN-D4": -21.8, "CCSD(T)": -13.4, "range": "8.4 kJ/mol, 45% of their mean size", "signs": "agree"}, "of_which_zero_point_kJ_mol": 0.5, "reaction_entropy_at_298_K_J_mol_K": 1.9, "ωB97M-V_reaction_free_energy_at_1_bar_kJ_mol": {"100 °C": -19.5, "200 °C": -19.9, "300 °C": -20.4, "400 °C": -20.8}, "paths": [{"whole_spin": "singlet", "tries": 128, "path": "The lowest found. A lower one may exist.", "stages": [{"saddle_between": "the reactants' complex and the products' complex, by descents on the potential, whose saddle is like this one", "imaginary_mode_cm-1": "134i", "enthalpy_over_the_free_reactants_at_298_K_kJ_mol": {"ωB97M-V": -57.5, "PW6B95-D3(BJ)": -60.0, "PBE0-D3(BJ)": -53.0, "r²SCAN-D4": -60.3, "range": "7.3 kJ/mol, 13% of their mean size", "signs": "agree"}, "of_which_zero_point_kJ_mol": 10.0, "entropy_at_298_K_J_mol_K": -203.5, "parting": ["Al–F 1.81 Å, order 0.60", "Si–N 2.36 Å, order 0.37"], "forming": ["Al–N 1.84 Å, order 0.84", "Si–F 1.83 Å, order 0.57"], "charge_on_the_first_reactants_atoms_e": -0.15, "structure_Å": "Al 0.00 0.00 0.00; F 0.61 0.00 -1.54; F 0.14 -1.68 0.66; F 0.69 1.03 1.10; C -2.70 0.17 -0.96; H -2.91 1.25 -0.89; H -2.24 -0.01 -1.94; H -3.67 -0.36 -0.93; N -1.82 -0.27 0.12; C -2.32 0.21 1.41; H -2.30 1.31 1.47; H -1.71 -0.18 2.24; H -3.36 -0.11 1.58; Si -1.38 -2.58 0.18; C -2.98 -2.73 1.13; H -3.29 -3.79 1.06; H -3.79 -2.10 0.74; H -2.84 -2.51 2.20; C -1.47 -2.64 -1.68; H -1.28 -3.67 -2.01; H -0.72 -1.99 -2.15; H -2.46 -2.34 -2.05; C -0.49 -4.16 0.70; H 0.49 -4.27 0.20; H -1.10 -5.03 0.44; H -0.31 -4.19 1.79"}], "lowest_complexes_found": [{"what": "the reactants' complex", "enthalpy_over_the_free_reactants_at_298_K_kJ_mol": {"ωB97M-V": -186.7, "PW6B95-D3(BJ)": -186.7, "PBE0-D3(BJ)": -183.0, "r²SCAN-D4": -188.7, "range": "5.7 kJ/mol, 3% of their mean size", "signs": "agree"}, "entropy_at_298_K_J_mol_K": -187.2, "parting": ["Al–F 1.67 Å, order 1.01", "Si–N 1.83 Å, order 0.81"], "forming": ["Al–N 1.97 Å, order 0.61", "Si–F 3.27 Å, order 0.02"], "charge_on_the_first_reactants_atoms_e": -0.39}]}], "rates": {"°C": [100, 200, 300, 400], "log10_rate_constant_cm3_per_molecule_and_s": {"ωB97M-V": [-9.6, -10.5, -11.4, -12.0], "PW6B95-D3(BJ)": [-9.6, -10.3, -11.2, -11.8], "PBE0-D3(BJ)": [-9.9, -11.0, -11.8, -12.4], "r²SCAN-D4": [-9.6, -10.2, -11.1, -11.8], "range": [0.3, 0.8, 0.7, 0.6]}, "ωB97M-V_log10_chance_per_collision": [-0.1, -1.1, -2.0, -2.6], "ωB97M-V_limited_at_300_°C_by": "a saddle", "ωB97M-V_tunnelling_factor_at_the_highest_saddle": [1.0, 1.0, 1.0, 1.0]}, "doubts": ["Some of these results are doubtful; see the notes after them."], "notes_on_the_results": {"doubts": ["Its highest saddle lies below the free reactants in electronic energy, where transition-state theory overstates the rate. No barrier was sought on the way into the complex before it.", "At 100 °C and 1 bar a complex's free energy in ωB97M-V is 97 kJ/mol under both the free reactants' and the products'. So once collisions have cooled it the pair can be held there, and the products may come far more slowly than this rate, which counts only free reactants."]}, "run_times": ["search over shapes, conformers and spins, with the learned potential OrbMol-v2, 4 runs (4 to 22 atoms): 13 to 74 s each on 4 vCPUs (AMD EPYC).", "ωB97X-D3(BJ) relaxations and vibrations, and single points in four functionals, in PySCF (4 atoms): 55 s on 4 vCPUs (AMD EPYC).", "ωB97X-D3(BJ) relaxations and vibrations, and single points in four functionals, in PySCF, 3 runs (12 to 22 atoms): 220 to 660 s each on 8 vCPUs (AMD EPYC, Intel Xeon).", "search for a reaction's path, with the learned potential OrbMol-v2, 2 runs (26 atoms): 1,054 to 1,106 s each on 16 vCPUs (AMD EPYC).", "ωB97X-D3(BJ) saddle search and vibrations, and single points in four functionals, in PySCF (26 atoms): 1,650 s on 16 vCPUs (AMD EPYC).", "ωB97X-D3(BJ) relaxation of a complex, its vibrations, and single points in four functionals, in PySCF (26 atoms): 1,565 s on 16 vCPUs (AMD EPYC).", "CCSD(T) in a triple-zeta basis, and MP2 in that and a quadruple-zeta one, in PySCF (4 atoms): 43 s on 4 vCPUs (AMD EPYC).", "CCSD(T) in a triple-zeta basis, and MP2 in that and a quadruple-zeta one, in PySCF (22 atoms): 2,165 s on 32 vCPUs (AMD EPYC).", "CCSD(T) in a triple-zeta basis, and MP2 in that and a quadruple-zeta one, in PySCF (12 atoms): 522 s on 16 vCPUs (AMD EPYC).", "CCSD(T) in a triple-zeta basis, and MP2 in that and a quadruple-zeta one, in PySCF (14 atoms): 721 s on 8 vCPUs (AMD EPYC)."]}